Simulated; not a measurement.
{"material": "perovskite CaTiO₃ with 1 Ti vacancy and 2 O vacancies in 8 formula units, in the lowest arrangement found, stress-free", "wanted": "its energy against competing phases", "series": ["perovskite ATiO₃ with 1 Ti vacancy and 2 O vacancies in 8 formula units, in the lowest arrangement found, stress-free: A changes"], "method": "Plane-wave PAW DFT in VASP 6.6.1 (a patched build, r10), at 0 K and without spin, in a neutral periodic cell, Ca₈Ti₇O₂₂. It has a cutoff of 600 eV, mostly the GW potentials, a correction for Pulay stress, and 8 k-points, moved a quarter of a step off Γ. The learned potential PET-MAD relaxed all 21 distinct arrangements of the added and missing atoms. It then searched for distortions from 195 shaken starts, and PBEsol relaxed its lowest 6 minima and went on from the lowest. The arrangements had two searches, of which the second and longer favoured symmetric ones, and replaced the first only if PBEsol put it 3 meV per formula unit lower. Each functional relaxed the atoms and the lattice itself, and went on downhill wherever a vibration at Γ was unstable, alone or with a strain, whose stiffness was taken from the learned potential. So only distortions with this cell's period were tried. PBEsol then relaxed the cell again from forms in which some or all of its oppositely polarised chains of octahedra were made parallel. None ended in another form of this phase that was clearly lower. Each other phase has its own search and relaxations, in a cell and on a k-mesh of its own. HSE06's energies are for the r²SCAN+rVV10 structures, as PBEsol's on a fine k-mesh plus the hybrid's change from it on a coarse one.", "definitions": "A formula unit is that of the undoped host, CaTiO₃, with its share of any added or missing atoms. Energies have no zero-point or thermal part, and no surfaces. A cell's framework is the bonds of the cations on Ti's sites, up to 1.3 times each one's mean length. The cell counts as its phase while it keeps most of the ideal framework's bonds, gains few others, and keeps roughly its shape, so it may be tilted, distorted, or rebuilt around a dopant. Coordinations are Hoppe's effective ones. Other compounds of these elements, which weren't tried, may lie lower.", "known_errors": ["These energies have no check against measurements for such oxides.", "In four cases, finer k-meshes moved these energies by up to 1.5 meV per formula unit (6% of that difference), and HSE06's by up to 4 meV (1% of that one).", "A doped cell is one arrangement, and not an average over them. So the arrangement, and the cell's shape, can decide the sign of a change, and of a trend with the share.", "The learned potential slightly favours polar forms. Of the first 135 cells that were searched again from another seed, two ended lower, by 1 and 4 meV per formula unit. "], "a_formula_unit_could_split_into": {"perovskite CaTiO₃": 0.875, "rock-salt CaO": 0.125}, "its energy over the compounds into which it could split, in meV per formula unit": {"r²SCAN+rVV10": 452.2, "PBEsol": 388.1, "LDA": 440.6, "HSE06": 387.3, "methods_agree_on_the_sign": "yes"}, "each_phase_in_r²SCAN+rVV10": {"perovskite": {"space_group": "P1", "a_b_c_A": [3.796, 3.843, 3.789], "volume_per_formula_unit_A3": 55.28, "mean_bond_A_and_coordination": {"Ca": [2.451, 7.1], "Ti": [1.927, 5.5]}, "framework's_bonds": {"ideal": 40, "lost": 0, "new": 0}, "largest_shift_from_an_ideal_site_A": 0.65, "HSE06_gap_eV": 3.69}, "perovskite CaTiO₃": {"space_group": "Pnma", "a_b_c_A": [3.813, 3.813, 3.802], "volume_per_formula_unit_A3": 55.25, "mean_bond_A_and_coordination": {"Ca": [2.462, 7.7], "Ti": [1.953, 6.0]}, "framework's_bonds": {"ideal": 24, "lost": 0, "new": 0}, "largest_shift_from_an_ideal_site_A": 0.44, "HSE06_gap_eV": 3.97}, "rock-salt CaO": {"space_group": "Fm-3m", "a_b_c_A": [4.777, 4.777, 4.777], "volume_per_formula_unit_A3": 27.25, "mean_bond_A_and_coordination": {"Ca": [2.388, 6.0]}, "framework's_bonds": {"ideal": 48, "lost": 0, "new": 0}, "largest_shift_from_an_ideal_site_A": 0.0, "HSE06_gap_eV": 5.34}}, "run_times": ["a search with the learned potential PET-MAD, 3 runs (16 to 37 atoms): 34 to 212 s each on 16 vCPUs (AMD EPYC, Intel Xeon).", "a search with the learned potential PET-MAD (37 atoms): 474 s on 32 vCPUs (AMD EPYC).", "PBEsol relaxation in VASP, 9 runs (37 atoms): 222 to 963 s each on 32 vCPUs (AMD EPYC, Intel Xeon).", "PBEsol forces on displaced atoms in VASP, 11 runs (37 atoms): 1,063 to 2,296 s each on 32 vCPUs (AMD EPYC, Intel Xeon).", "r²SCAN+rVV10 relaxation in VASP (37 atoms): 887 s on 32 vCPUs (Intel Xeon).", "PBEsol permittivity and Born charges by perturbation theory in VASP, 2 runs (37 atoms): 838 to 1,130 s each on 32 vCPUs (AMD EPYC).", "r²SCAN+rVV10 forces on displaced atoms in VASP, 6 runs (37 atoms): 704 to 1,557 s each on 32 vCPUs (AMD EPYC, Intel Xeon).", "r²SCAN+rVV10 relaxation under constant forces in VASP, 4 runs (37 atoms): 788 to 1,299 s each on 32 vCPUs (AMD EPYC).", "PBEsol relaxation under constant forces in VASP, 2 runs (37 atoms): 394 to 429 s each on 32 vCPUs (AMD EPYC).", "LDA relaxation in VASP (37 atoms): 500 s on 32 vCPUs (AMD EPYC).", "LDA forces on displaced atoms in VASP, 3 runs (37 atoms): 466 to 1,512 s each on 32 vCPUs (AMD EPYC).", "LDA permittivity and Born charges by perturbation theory in VASP (37 atoms): 1,325 s on 32 vCPUs (AMD EPYC).", "LDA relaxation under constant forces in VASP, 2 runs (37 atoms): 288 to 327 s each on 32 vCPUs (AMD EPYC).", "r²SCAN+rVV10 levels on a fine mesh in VASP (37 atoms): 652 s on 32 vCPUs (AMD EPYC).", "PBEsol levels on a fine mesh in VASP, 2 runs (37 atoms): 300 to 535 s each on 32 vCPUs (AMD EPYC, Intel Xeon).", "LDA levels on a fine mesh in VASP (37 atoms): 507 s on 32 vCPUs (AMD EPYC).", "HSE06 single point in VASP, 3 runs (16 to 37 atoms): 238 to 559 s each on 32 vCPUs (AMD EPYC, Intel Xeon).", "dielectric-dependent hybrid single point in VASP (37 atoms): 676 s on 32 vCPUs (AMD EPYC).", "PBEsol relaxation in VASP, 4 runs (16 to 20 atoms): 96 to 160 s each on 16 vCPUs (AMD EPYC, Intel Xeon).", "PBEsol forces on displaced atoms in VASP, 3 runs (16 to 20 atoms): 248 to 636 s each on 16 vCPUs (AMD EPYC).", "r²SCAN+rVV10 relaxation in VASP, 2 runs (16 to 20 atoms): 630 to 951 s each on 16 vCPUs (AMD EPYC).", "PBEsol permittivity and Born charges by perturbation theory in VASP, 2 runs (16 to 20 atoms): 528 to 872 s each on 16 vCPUs (AMD EPYC).", "r²SCAN+rVV10 forces on displaced atoms in VASP, 4 runs (16 to 20 atoms): 498 to 1,066 s each on 16 vCPUs (AMD EPYC, Intel Xeon).", "LDA relaxation in VASP, 2 runs (16 to 20 atoms): 141 to 184 s each on 16 vCPUs (AMD EPYC).", "LDA forces on displaced atoms in VASP, 3 runs (16 to 20 atoms): 131 to 623 s each on 16 vCPUs (AMD EPYC).", "PBEsol levels on a fine mesh in VASP, 2 runs (16 to 20 atoms): 107 to 185 s each on 16 vCPUs (AMD EPYC, Intel Xeon)."]}